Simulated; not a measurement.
{"material": "R-3m Bi₂Te₂S(0001) on Pnma CuSbS₂(100)", "family": "junctions of semiconductors and insulators", "design": {"substrate": "CuSbS2", "film": "Bi2Te2S", "fit": 1}, "method": "One abrupt interface between two stoichiometric slabs in vacuum, at 0 K, with the film strained to the substrate. Indices are on the axes of each space group's standard setting. Each crystal was relaxed beforehand in r²SCAN+rVV10 in VASP. The learned potential PET-MAD ranked its faces and endings, and with D3 chose the arrangement, and but for magnetic metals and some other magnets set the film's thinning and inner displacements and each slab's far face, which DFT holds as they are. r²SCAN+rVV10 in our DFT code (PAW, 480 eV, dipole correction) relaxed up to 6 Å on each side of the interface, and the same atoms of each slab alone, for up to three pairs of endings. The values are those of the pair with the highest work of separation less the cost of its two cuts, which is the potential's less what the bare slabs gain in DFT. Band edges are those of the unstrained bulk crystals in HSE06, plus any spin–orbit shift, lined up by the atoms' potentials in each slab's middle, and followed to the interface along any field there. The spin–orbit shifts of Bi₂Te₂S are HSE06's own, on that build. They're how far the whole zone's edges move, against the mean potential, when the coupling is turned on. The spin–orbit shifts of CuSbS₂ are from r²SCAN in VASP. For CuSbS₂, VASP's first run ended with a residual of over 0.02 in its density, so the shifts are a second's, which left the kinetic energy's density unmixed.", "check_against_measurements": {"summary": "The valence offsets were compared with published measurements on 103 pairs, whatever face was measured, and the conduction offsets on 40, many of them derived from measured gaps. They were 0.91 and 0.93 eV off (root mean square). Half of the valence offsets were within 0.38 eV, but 19 missed by over 1 eV, and the worst by 3.9 eV. Sorted afterwards, those with a face that is said to be made neutral by a partly filled plane, or with a warning of a field, did no better than predicting no change, and those with a gap of over 6 eV were about 1.2 eV off. The work and the dipole are unchecked. About a fifth of the library was added after this comparison: most of its magnets, ordered alloys and semimetals, every crystal of over 24 atoms, and those with Pr, Nd or a noble gas.", "properties": {"valence offset": {"bar": "missed, with a mean error in a change of 0.92 eV, against a bar of 0.35 and 1.76 for predicting no change", "least_change_taken_as_resolved": "0.95 eV"}, "conduction offset": {"bar": "missed, with a mean error in a change of 0.70 eV, against a bar of 0.35 and 1.42 for predicting no change", "least_change_taken_as_resolved": "0.95 eV"}}}, "known_limit": "Our DFT code often warns that a k-mesh, which is shifted off Γ, lacks the crystal's symmetry. For 107 bulk crystals with that warning, the HSE06 gaps were within 0.1 eV of VASP's. Its effect on the slabs is untested.", "warnings": ["Nothing tests how far the two crystals would react in time, or whether this interface could be grown. Other faces, endings or oxygen contents can give very different values."], "caution": "Some of these results are doubtful; see the notes after them.", "substrate": {"formula": "CuSbS2", "space_group": "Pnma", "lattice_lengths_A": [6.042, 3.769, 14.415], "face": "(100)", "cells_in_the_ending": 1, "outer_planes_before_relaxing": "S₂, Cu₂Sb₂ at 0.8 Å, S₂ at 1.5 Å", "on_the_relaxed_bare_face": "each element's outermost atom lies at a depth of 0.0 Å for S, 0.2 Å for Sb and 0.9 Å for Cu", "hse06_gap_eV": 1.6, "r2scan_rvv10_gap_without_spin_orbit_coupling_eV": 1.0, "spin_orbit_coupling_included": true, "bare_ionisation_energy_eV": 5.21, "bare_electron_affinity_eV": 3.61}, "film": {"formula": "Bi2Te2S", "space_group": "R-3m", "lattice_lengths_A": [4.259, 4.259, 30.581], "face": "(0001)", "cells_in_the_ending": 1, "outer_planes_before_relaxing": "Te, Bi at 1.8 Å", "on_the_relaxed_bare_face": "each element's outermost atom lies at a depth of 0.0 Å for Te, 1.8 Å for Bi and 3.5 Å for S", "note": "The lattice lengths are the unstrained crystal's, and the bare levels the strained film's.", "hse06_gap_eV": 0.14, "r2scan_rvv10_gap_without_spin_orbit_coupling_eV": 0.61, "spin_orbit_coupling_included": true, "bare_ionisation_energy_eV": 5.31, "bare_electron_affinity_eV": 5.18}, "fit": "7 cells of Bi₂Te₂S(0001) on 2 of CuSbS₂(100), with [10-10] along [010], in 108.7 Å² and 233 atoms; the film is strained by +2.2% and −3.3% in the plane and +0.6% along its normal", "values": {"valence_offset_eV": null, "conduction_offset_eV": null, "work_of_separation_J_per_m2": 0.27, "shortest_distance_across_A": 3.5, "interface_dipole_eV": null, "alignment": null}, "standard_errors": {"valence_offset_eV": null, "conduction_offset_eV": null, "interface_dipole_eV": null}, "definitions": {"valence_offset_eV": "The film's valence edge less the substrate's.", "conduction_offset_eV": "The film's conduction edge less the substrate's.", "work_of_separation_J_per_m2": "The energy to part the interface into two relaxed slabs, with the film still strained.", "shortest_distance_across_A": "The shortest distance between an atom of the substrate and one of the film.", "interface_dipole_eV": "How far joining raises the film's levels against the substrate's, from where a common vacuum level puts them.", "standard_errors": "Rough allowances for tied endings, a field in a slab, charge in r²SCAN's bands or a semimetal's gap on the k-mesh. They aren't statistical, and leave out the method's own error."}, "search": ["the learned potential PET-MAD, with D3's dispersion, relaxed 32 placings, and has a work of separation of 0.30 J/m² for this one", "CuSbS₂ ends, before relaxing and in one cell of its face, in S₂, Cu₂Sb₂ at 0.8 Å, S₂ at 1.5 Å", "Bi₂Te₂S ends, before relaxing and in one cell of its face, in Te, Bi at 1.8 Å"], "other_endings": [], "bonding": "shortest distance across 3.50 Å (Te–S, the film's atom first); contacts within 1.17 times their covalent radii and 0.7 Å of both atoms' shortest: none", "structure": {"cell_A": [[-7.538, 0.0, 0.0], [-3.769, -14.415, 0.0], [0.0, 0.0, 67.2]], "symbols": "S S Sb Cu Cu Sb S S S S Sb Cu Cu Sb S S S S Sb Cu Cu Sb S S S S Sb Cu Cu Sb S S S S Sb Cu Cu Sb S S S S Sb Cu Cu Sb S S S S Sb Cu Cu Sb S S S S Sb Cu Cu Sb S S S S Sb Cu Cu Sb S S S S Sb Cu Cu Sb S S S S Sb Cu Cu Sb S S S S Sb Cu Cu Sb S S S S Sb Cu Cu Sb S S S S Sb Cu Cu Sb S S S S Sb Cu Cu Sb S S S S Sb Cu Cu Sb S S Te Bi S Bi Te Te Bi S Bi Te Te Bi S Bi Te Te Bi S Bi Te Te Bi S Bi Te Te Bi S Bi Te Te Bi S Bi Te Te Bi S Bi Te Te Bi S Bi Te Te Bi S Bi Te Te Bi S Bi Te Te Bi S Bi Te Te Bi S Bi Te Te Bi S Bi Te Te Bi S Bi Te Te Bi S Bi Te Te Bi S Bi Te Te Bi S Bi Te Te Bi S Bi Te Te Bi S Bi Te Te Bi S Bi Te", "substrate_atoms": 128, "positions_from_the_learned_potential_A": [[-4.71, -1.08, 7.33], [-6.59, -4.42, 6.94], [-4.71, -6.01, 7.59], [-6.6, -2.46, 8.0], [-4.71, -10.08, 8.61], [-6.65, -13.6, 7.24], [-4.73, -12.28, 8.57], [-6.59, -8.84, 8.59], [-4.71, -5.73, 10.03], [-6.6, -2.54, 10.24], [-4.72, -0.88, 10.73], [-6.59, -4.74, 10.87], [-4.71, -11.92, 10.84], [-6.6, -8.15, 10.93], [-4.71, -9.79, 11.63], [-6.59, -12.99, 11.63], [-4.71, -1.4, 13.13], [-6.6, -4.64, 13.13], [-4.71, -6.29, 13.75], [-6.6, -2.48, 13.88], [-4.71, -9.69, 13.89], [-6.6, -13.5, 14.03], [-4.71, -11.84, 14.64], [-6.6, -8.61, 14.64], [-4.71, -5.81, 16.15], [-6.6, -2.57, 16.16], [-4.71, -0.92, 16.77], [-6.6, -4.72, 16.9], [-4.71, -11.93, 16.91], [-6.6, -8.12, 17.05], [-4.71, -9.78, 17.66], [-6.6, -13.01, 17.67], [-4.71, -1.4, 19.17], [-6.6, -4.64, 19.18], [-4.71, -6.29, 19.79], [-6.6, -2.48, 19.92], [-4.71, -9.69, 19.93], [-6.6, -13.5, 20.07], [-4.71, -11.84, 20.68], [-6.6, -8.61, 20.69], [-4.71, -5.81, 22.19], [-6.6, -2.57, 22.2], [-4.71, -0.92, 22.81], [-6.6, -4.72, 22.95], [-4.71, -11.93, 22.95], [-6.6, -8.12, 23.09], [-4.71, -9.78, 23.7], [-6.6, -13.01, 23.71], [-4.73, -1.44, 25.21], [-6.64, -4.63, 25.23], [-4.78, -6.28, 25.91], [-6.62, -2.5, 26.02], [-4.71, -9.69, 25.96], [-6.53, -13.53, 26.14], [-4.63, -11.85, 26.61], [-6.58, -8.66, 26.78], [-4.84, -5.65, 28.27], [-7.06, -2.17, 28.33], [-5.49, -1.0, 29.89], [-6.7, -4.35, 28.28], [-4.48, -12.15, 28.89], [-6.53, -8.41, 29.23], [-4.62, -10.03, 29.76], [-6.36, -13.37, 29.25], [-0.94, -1.08, 7.33], [-2.82, -4.42, 6.94], [-8.48, -6.01, 7.59], [-2.83, -2.46, 8.0], [-8.48, -10.08, 8.61], [-10.42, -13.6, 7.24], [-8.5, -12.28, 8.57], [-2.82, -8.84, 8.59], [-8.48, -5.73, 10.03], [-2.83, -2.54, 10.24], [-0.95, -0.88, 10.73], [-2.82, -4.74, 10.87], [-8.48, -11.92, 10.84], [-2.83, -8.15, 10.93], [-8.48, -9.79, 11.63], [-10.36, -12.99, 11.63], [-0.94, -1.4, 13.13], [-2.83, -4.64, 13.13], [-8.48, -6.29, 13.75], [-2.83, -2.48, 13.88], [-8.48, -9.69, 13.89], [-10.36, -13.5, 14.03], [-8.48, -11.84, 14.64], [-2.83, -8.61, 14.64], [-8.48, -5.81, 16.15], [-2.83, -2.57, 16.16], [-0.94, -0.92, 16.77], [-2.83, -4.72, 16.9], [-8.48, -11.93, 16.91], [-2.83, -8.12, 17.05], [-8.48, -9.78, 17.66], [-10.36, -13.01, 17.67], [-0.94, -1.4, 19.17], [-2.83, -4.64, 19.18], [-8.48, -6.29, 19.79], [-2.83, -2.48, 19.92], [-8.48, -9.69, 19.93], [-10.36, -13.5, 20.07], [-8.48, -11.84, 20.68], [-2.83, -8.61, 20.69], [-8.48, -5.81, 22.19], [-2.83, -2.57, 22.2], [-0.94, -0.92, 22.81], [-2.83, -4.72, 22.95], [-8.48, -11.93, 22.95], [-2.83, -8.12, 23.09], [-8.48, -9.78, 23.7], [-10.36, -13.01, 23.71], [-0.95, -1.43, 25.21], [-2.86, -4.65, 25.21], [-8.54, -6.3, 25.89], [-2.83, -2.49, 25.95], [-8.45, -9.68, 25.96], [-10.3, -13.5, 26.12], [-8.41, -11.86, 26.61], [-2.82, -8.65, 26.72], [-8.54, -5.7, 28.27], [-3.29, -2.36, 28.19], [-1.78, -1.22, 29.69], [-2.89, -4.52, 28.3], [-8.35, -12.14, 28.85], [-2.77, -8.41, 29.17], [-8.44, -10.02, 29.71], [-10.14, -13.2, 29.69], [-4.16, -1.38, 60.26], [-1.7, -1.37, 58.47], [-6.75, -13.73, 56.72], [-4.28, -1.37, 54.99], [-1.82, -1.37, 53.2], [-6.75, -13.73, 50.01], [-4.28, -13.73, 48.22], [-1.77, -1.38, 46.47], [-6.8, -13.73, 44.73], [-4.33, -13.73, 42.95], [-1.73, -1.37, 39.75], [-6.79, -13.73, 37.97], [-4.36, -13.76, 36.24], [-1.96, -1.37, 34.51], [-6.94, -13.69, 32.73], [-7.93, -3.44, 60.26], [-5.47, -3.43, 58.47], [-6.75, -1.38, 56.72], [-8.05, -3.43, 54.99], [-5.59, -3.43, 53.2], [-6.75, -1.37, 50.01], [-4.28, -1.37, 48.22], [-5.53, -3.44, 46.47], [-6.8, -1.37, 44.73], [-4.33, -1.37, 42.95], [-5.49, -3.43, 39.75], [-6.79, -1.37, 37.97], [-4.29, -1.41, 36.2], [-5.6, -3.49, 34.43], [-6.95, -1.38, 32.69], [-7.93, -7.55, 60.26], [-5.47, -7.55, 58.47], [-6.75, -5.49, 56.72], [-8.05, -7.55, 54.99], [-5.59, -7.55, 53.2], [-6.75, -5.49, 50.01], [-4.28, -5.49, 48.22], [-5.53, -7.55, 46.47], [-6.8, -5.49, 44.73], [-4.33, -5.49, 42.95], [-5.49, -7.55, 39.75], [-6.79, -5.49, 37.97], [-4.3, -5.45, 36.21], [-5.62, -7.54, 34.5], [-6.91, -5.53, 32.62], [-4.16, -5.49, 60.26], [-1.7, -5.49, 58.47], [-2.98, -3.43, 56.72], [-4.28, -5.49, 54.99], [-1.82, -5.49, 53.2], [-2.98, -3.43, 50.01], [-8.05, -3.43, 48.22], [-1.77, -5.49, 46.47], [-3.03, -3.43, 44.73], [-8.1, -3.43, 42.95], [-1.73, -5.49, 39.75], [-3.02, -3.43, 37.97], [-8.08, -3.44, 36.21], [-1.82, -5.47, 34.44], [-3.16, -3.42, 32.62], [-7.93, -11.67, 60.26], [-5.47, -11.67, 58.47], [-6.75, -9.61, 56.72], [-8.05, -11.67, 54.99], [-5.59, -11.67, 53.2], [-6.75, -9.61, 50.01], [-4.28, -9.61, 48.22], [-5.53, -11.67, 46.47], [-6.8, -9.61, 44.73], [-4.33, -9.61, 42.95], [-5.49, -11.67, 39.75], [-6.79, -9.61, 37.97], [-4.35, -9.6, 36.24], [-5.57, -11.66, 34.54], [-6.9, -9.61, 32.78], [-4.16, -9.61, 60.26], [-9.24, -9.61, 58.47], [-2.98, -7.55, 56.72], [-4.28, -9.61, 54.99], [-9.36, -9.61, 53.2], [-2.98, -7.55, 50.01], [-8.05, -7.55, 48.22], [-9.3, -9.61, 46.47], [-3.03, -7.55, 44.73], [-8.1, -7.55, 42.95], [-9.26, -9.61, 39.75], [-3.02, -7.55, 37.97], [-8.09, -7.51, 36.22], [-9.38, -9.6, 34.5], [-3.15, -7.55, 32.71], [-4.16, -13.73, 60.26], [-9.24, -13.73, 58.47], [-10.52, -11.67, 56.72], [-4.28, -13.73, 54.99], [-9.36, -13.73, 53.2], [-10.52, -11.67, 50.01], [-8.05, -11.67, 48.22], [-9.3, -13.73, 46.47], [-10.57, -11.67, 44.73], [-8.1, -11.67, 42.95], [-9.26, -13.73, 39.75], [-10.56, -11.67, 37.97], [-8.13, -11.69, 36.23], [-9.38, -13.69, 34.49], [-3.15, -11.65, 32.73]], "relaxed_positions_A": [[-4.71, -1.08, 7.33], [-6.59, -4.42, 6.94], [-4.71, -6.01, 7.59], [-6.6, -2.46, 8.0], [-4.71, -10.08, 8.61], [-6.65, -13.6, 7.24], [-4.73, -12.28, 8.57], [-6.59, -8.84, 8.59], [-4.71, -5.73, 10.03], [-6.6, -2.54, 10.24], [-4.72, -0.88, 10.73], [-6.59, -4.74, 10.87], [-4.71, -11.92, 10.84], [-6.6, -8.15, 10.93], [-4.71, -9.79, 11.63], [-6.59, -12.99, 11.63], [-4.71, -1.4, 13.13], [-6.6, -4.64, 13.13], [-4.71, -6.29, 13.75], [-6.6, -2.48, 13.88], [-4.71, -9.69, 13.89], [-6.6, -13.5, 14.03], [-4.71, -11.84, 14.64], [-6.6, -8.61, 14.64], [-4.71, -5.81, 16.15], [-6.6, -2.57, 16.16], [-4.71, -0.92, 16.77], [-6.6, -4.72, 16.9], [-4.71, -11.93, 16.91], [-6.6, -8.12, 17.05], [-4.71, -9.78, 17.66], [-6.6, -13.01, 17.67], [-4.71, -1.4, 19.17], [-6.6, -4.64, 19.18], [-4.71, -6.29, 19.79], [-6.6, -2.48, 19.92], [-4.71, -9.69, 19.93], [-6.6, -13.5, 20.07], [-4.71, -11.84, 20.68], [-6.6, -8.61, 20.69], [-4.71, -5.81, 22.19], [-6.6, -2.57, 22.2], [-4.71, -0.92, 22.81], [-6.6, -4.72, 22.95], [-4.71, -11.93, 22.95], [-6.6, -8.12, 23.09], [-4.71, -9.78, 23.7], [-6.6, -13.01, 23.71], [-4.73, -1.42, 25.22], [-6.63, -4.64, 25.22], [-4.79, -6.31, 25.94], [-6.62, -2.51, 25.98], [-4.69, -9.65, 25.96], [-6.53, -13.55, 26.1], [-4.65, -11.83, 26.6], [-6.58, -8.64, 26.8], [-4.86, -5.64, 28.29], [-6.91, -2.1, 28.28], [-5.28, -0.85, 29.76], [-6.68, -4.28, 28.3], [-4.45, -12.03, 28.85], [-6.55, -8.4, 29.25], [-4.61, -9.98, 29.82], [-6.13, -13.44, 29.41], [-0.94, -1.08, 7.33], [-2.82, -4.42, 6.94], [-8.48, -6.01, 7.59], [-2.83, -2.46, 8.0], [-8.48, -10.08, 8.61], [-10.42, -13.6, 7.24], [-8.5, -12.28, 8.57], [-2.82, -8.84, 8.59], [-8.48, -5.73, 10.03], [-2.83, -2.54, 10.24], [-0.95, -0.88, 10.73], [-2.82, -4.74, 10.87], [-8.48, -11.92, 10.84], [-2.83, -8.15, 10.93], [-8.48, -9.79, 11.63], [-10.36, -12.99, 11.63], [-0.94, -1.4, 13.13], [-2.83, -4.64, 13.13], [-8.48, -6.29, 13.75], [-2.83, -2.48, 13.88], [-8.48, -9.69, 13.89], [-10.36, -13.5, 14.03], [-8.48, -11.84, 14.64], [-2.83, -8.61, 14.64], [-8.48, -5.81, 16.15], [-2.83, -2.57, 16.16], [-0.94, -0.92, 16.77], [-2.83, -4.72, 16.9], [-8.48, -11.93, 16.91], [-2.83, -8.12, 17.05], [-8.48, -9.78, 17.66], [-10.36, -13.01, 17.67], [-0.94, -1.4, 19.17], [-2.83, -4.64, 19.18], [-8.48, -6.29, 19.79], [-2.83, -2.48, 19.92], [-8.48, -9.69, 19.93], [-10.36, -13.5, 20.07], [-8.48, -11.84, 20.68], [-2.83, -8.61, 20.69], [-8.48, -5.81, 22.19], [-2.83, -2.57, 22.2], [-0.94, -0.92, 22.81], [-2.83, -4.72, 22.95], [-8.48, -11.93, 22.95], [-2.83, -8.12, 23.09], [-8.48, -9.78, 23.7], [-10.36, -13.01, 23.71], [-0.97, -1.44, 25.21], [-2.86, -4.68, 25.22], [-8.54, -6.3, 25.93], [-2.85, -2.53, 25.93], [-8.44, -9.74, 25.98], [-10.33, -13.5, 26.11], [-8.41, -11.9, 26.7], [-2.79, -8.64, 26.76], [-8.52, -5.62, 28.29], [-3.22, -2.33, 28.21], [-1.57, -1.34, 29.68], [-2.91, -4.52, 28.35], [-8.2, -12.77, 28.86], [-2.72, -8.4, 29.21], [-8.41, -10.05, 29.66], [-10.2, -13.15, 29.74], [-4.19, -1.34, 60.38], [-1.73, -1.34, 58.6], [-6.78, -13.7, 56.85], [-4.32, -1.34, 55.11], [-1.85, -1.34, 53.33], [-6.78, -13.7, 50.14], [-4.31, -13.7, 48.35], [-1.8, -1.34, 46.6], [-6.83, -13.7, 44.86], [-4.36, -13.7, 43.08], [-1.76, -1.34, 39.88], [-6.83, -13.7, 38.09], [-4.39, -13.73, 36.37], [-1.93, -1.35, 34.61], [-6.97, -13.67, 32.85], [-7.96, -3.4, 60.38], [-5.5, -3.4, 58.6], [-6.78, -1.34, 56.85], [-8.09, -3.4, 55.11], [-5.62, -3.4, 53.33], [-6.78, -1.34, 50.14], [-4.31, -1.34, 48.35], [-5.57, -3.4, 46.6], [-6.83, -1.34, 44.86], [-4.36, -1.34, 43.08], [-5.53, -3.4, 39.88], [-6.83, -1.34, 38.09], [-4.34, -1.37, 36.34], [-5.64, -3.43, 34.57], [-6.96, -1.33, 32.84], [-7.96, -7.52, 60.38], [-5.5, -7.52, 58.6], [-6.78, -5.46, 56.85], [-8.09, -7.52, 55.11], [-5.62, -7.52, 53.33], [-6.78, -5.46, 50.14], [-4.31, -5.46, 48.35], [-5.57, -7.52, 46.6], [-6.83, -5.46, 44.86], [-4.36, -5.46, 43.08], [-5.53, -7.52, 39.88], [-6.83, -5.46, 38.09], [-4.32, -5.44, 36.34], [-5.65, -7.51, 34.6], [-6.94, -5.48, 32.75], [-4.19, -5.46, 60.38], [-1.73, -5.46, 58.6], [-3.02, -3.4, 56.85], [-4.32, -5.46, 55.11], [-1.85, -5.46, 53.33], [-3.02, -3.4, 50.14], [-8.08, -3.4, 48.35], [-1.8, -5.46, 46.6], [-3.06, -3.4, 44.86], [-8.13, -3.4, 43.08], [-1.76, -5.46, 39.88], [-3.06, -3.4, 38.09], [-8.1, -3.41, 36.32], [-1.86, -5.45, 34.56], [-3.18, -3.4, 32.75], [-7.96, -11.64, 60.38], [-5.5, -11.63, 58.6], [-6.78, -9.58, 56.85], [-8.09, -11.64, 55.11], [-5.62, -11.64, 53.33], [-6.78, -9.58, 50.14], [-4.31, -9.58, 48.35], [-5.57, -11.64, 46.6], [-6.83, -9.58, 44.86], [-4.36, -9.58, 43.08], [-5.53, -11.64, 39.88], [-6.83, -9.58, 38.09], [-4.38, -9.56, 36.36], [-5.61, -11.63, 34.65], [-6.93, -9.59, 32.88], [-4.19, -9.58, 60.38], [-9.27, -9.58, 58.6], [-3.02, -7.52, 56.85], [-4.32, -9.58, 55.11], [-9.39, -9.58, 53.33], [-3.02, -7.52, 50.14], [-8.08, -7.52, 48.35], [-9.34, -9.58, 46.6], [-3.06, -7.52, 44.86], [-8.13, -7.52, 43.08], [-9.3, -9.58, 39.88], [-3.06, -7.52, 38.09], [-8.12, -7.49, 36.34], [-9.41, -9.58, 34.61], [-3.18, -7.53, 32.81], [-4.19, -13.7, 60.38], [-9.27, -13.69, 58.6], [-10.55, -11.64, 56.85], [-4.32, -13.7, 55.11], [-9.39, -13.7, 53.33], [-10.55, -11.64, 50.14], [-8.08, -11.64, 48.35], [-9.34, -13.7, 46.6], [-10.6, -11.64, 44.86], [-8.13, -11.64, 43.08], [-9.3, -13.7, 39.88], [-10.6, -11.64, 38.09], [-8.15, -11.64, 36.37], [-9.4, -13.68, 34.63], [-3.17, -11.64, 32.85]], "largest_force_eV_per_A": 0.06}, "notes_on_the_results": {"warnings": ["Alone, the slab of CuSbS₂ has states deep in its gap, as a face that isn't fully reconstructed does. Its bare levels, the dipole and the work may therefore be far from a real surface's, and so may the line-up where the crystals hardly bond.", "Spin–orbit coupling may close or invert Bi₂Te₂S's gap, so its edges may be out by a few tenths of an eV.", "The comparison with measurements had no search of the whole zone, and took every spin–orbit shift from r²SCAN, so it doesn't test how the edges of Bi₂Te₂S are found here."], "why_null": "Values of valence_offset_eV, conduction_offset_eV, interface_dipole_eV and alignment that aren't known to be sound are left out."}, "run_times": ["structure search with the learned potential PET-MAD and D3 (233 atoms): 673 s on 16 vCPUs (AMD EPYC).", "r²SCAN+rVV10 potentials and edges of a bulk crystal in our DFT code, 2 runs (5 to 16 atoms): 7 to 14 s each on 16 vCPUs (AMD EPYC).", "HSE06 band edges of a bulk crystal in our DFT code, 2 runs (5 to 16 atoms): 11 to 16 s each on 16 vCPUs (AMD EPYC).", "r²SCAN+rVV10 relaxation of a slab in our DFT code, 3 runs (105 to 233 atoms): 102 to 2,170 s each on 16 vCPUs (Intel Xeon).", "r²SCAN+rVV10 single point of a slab in our DFT code (233 atoms): 353 s on 60 vCPUs (Intel Xeon).", "r²SCAN+rVV10 single point of a slab in our DFT code, 2 runs (105 to 128 atoms): 174 to 179 s each on 16 vCPUs (Intel Xeon).", "HSE06 band edges of CuSbS₂, at listed points and over the zone, in our DFT code (16 atoms): 25 s on 16 vCPUs (AMD EPYC).", "HSE06 band edges of Bi₂Te₂S, at listed points and over the zone, in our DFT code (5 atoms): 21 s on 16 vCPUs (Intel Xeon).", "HSE06 band edges of Bi₂Te₂S over the zone, without and with spin–orbit coupling, each started from r²SCAN, in our DFT code (5 atoms): 418 s on 16 vCPUs (Intel Xeon)."]}